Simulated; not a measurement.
{"what": "One Ar atom of 50 eV hits hydroxylated monoclinic HfO₂(-111), with 2.3 terminal OH and 2.3 bridging OH per nm², along the normal, as an ion from a plasma would", "aimed_at": "a point 0.1 Å from the highest Hf atom", "series": "Other records change one of the energy, the projectile, the angle, the aim and the surface.", "method": "Born–Oppenheimer dynamics on r²SCAN forces from plane-wave PAW DFT in VASP, at a cutoff of 400 eV, with the PAW files H_GW, O_GW_new, Hf_sv_GW and Ar_GW, the Γ point, Gaussian smearing of 0.08 eV and no dipole correction. Our script moved the atoms by velocity Verlet, with a varying time step. The slab was relaxed in r²SCAN, to forces of 0.04 eV/Å, and starts at rest, with no thermal or zero-point motion. The Ar arrives as a neutral atom with 50 eV far from the surface, and stands for an ion that has been neutralised on its way in. The atoms at the slab's back are on weak springs, with friction and a mass of at least 16 daltons, so that they take up the shock as a deep solid would. Atoms over 4.6 Å to the side of the first contact have a weaker friction, which takes up what would have spread sideways, unless the projectile has touched them or they're off their sites. Spin-polarised states are tried as atoms come loose. They're also tried every 70 steps while a bond is broken. From 449 fs on, up to 32 more trials come every four steps while a recoil of B, C, N, O, S, Se, Mo or W that has been torn from its bonds has no moment, or has come back with a high spin (when a lower one is tried), and up to 20 of them every ten steps while a bond is broken and there's no spin. A torn recoil counts as loose. If a trial's state is lower, and the atom or group that gains the moment is loose, that gets the difference back as motion, having been pulled back by too high a state. Otherwise the difference is lost. Whatever comes clear of the slab is taken out of the cell, and its energy is corrected for the rest of its way by calculating it and the slab apart. The run ends 60 fs after the last atom had 1 eV or was on its way out, or at a limit of time or steps. It goes on for up to 510 fs after the hardest collision while a halogen, or a projectile heavier than He, is driven in and most of the energy is potential, since it may then rebound. If a bond has changed, an atom other than H is over 2 Å from its place, or the slab has gained or lost an atom, it's then relaxed with its back held, which is a sudden quench.", "surface": "The slab was cut from the bulk crystal, with 3 trilayers, of which the lowest is held. Water was split on it, at places that were sought with the learned potential PET-MAD and ranked in r²SCAN+rVV10. Its back has the same ending, which is held too. A terminal OH can lean over to bridge two Hf at almost no change of energy, so an adsorbate can move it. On the like face of ZrO₂ every OH is bridging. For this impact it was thickened by 3.2 Å of its crystal. The cell is Hf₄₈O₁₀₂H₁₂, over 131 Å², and 14.5 Å thick. Here only 39 atoms count as its back, and the rest are free.", "known_errors": "This is one trajectory, and no yield or mean. The first collision changes smoothly with the aim and the energy, but what leaves and what damage stays can change wholly with a shift of a few tenths of an Å, as a real surface's vibrations would bring. The surface is undamaged, where one under a plasma is soon disordered. The electrons stay in their ground state, so an ion's neutralisation energy and any heating of the electrons are left out. Along the part of its path that lies no more than 1 Å outside the slab, Lindhard and Scharff's formula puts the projectile's loss to them at 2.9 eV (6% of its energy), which is only a rough guide for so slow an atom, and ignores the slab's gap, which should lessen it. The usual cells' sizes and frictions were tested with the learned potential NEP89 and a ZBL repulsion, on 780 impacts of Ar at 25 to 75 eV on 13 surfaces, against cells of about 800 to 1,500 atoms, which for the amorphous ones were wider but no deeper. The projectile's fate was the same in 97%, and the energy that it kept differed by a mean 0.4% of the impact's. Where either cell lost an atom off its top, both lost as many in about 70%. The counts of broken bonds differed by 28% of their mean. This sort of impact hasn't been checked against measurements.", "doubts": ["Some of these results are doubtful; see the notes after them."], "depths": "Depths count down from the host's top, which is the highest atom of its own elements in the slab at rest, outside any loose molecule, and are negative above that. Bonds are judged by distance.", "first_atoms_near_the_line_of_flight_in_r²SCAN": [{"atom": "O", "depth_Å": 0.67, "off_the_line_by_Å": 1.78, "bonded_to": "2 Hf and 1 H", "its_shortest_bond_Å": 1.0, "Bader_charge_e": -1.36}, {"atom": "Hf", "depth_Å": 1.72, "off_the_line_by_Å": 0.1, "bonded_to": "6 O", "its_shortest_bond_Å": 2.0, "Bader_charge_e": 2.64}, {"atom": "O", "depth_Å": 1.96, "off_the_line_by_Å": 1.96, "bonded_to": "3 Hf", "its_shortest_bond_Å": 2.06, "Bader_charge_e": -1.29}, {"atom": "O", "depth_Å": 3.2, "off_the_line_by_Å": 1.3, "bonded_to": "3 Hf", "its_shortest_bond_Å": 2.0, "Bader_charge_e": -1.28}], "outcome_in_r²SCAN": "The Ar is reflected, and keeps 21.24 eV (42.5% of its energy). Nothing else leaves within 476 fs. No bond is left broken or new.", "the_trajectory_in_r²SCAN": {"fs": 476, "steps": 334, "the_projectile's_greatest_depth_Å": 0.41, "its_closest_approaches_Å": {"H": 2.2, "Hf": 1.38, "O": 1.98}, "what_came_clear": [{"what": "Ar", "through": "the top", "clear_after_fs": 52, "kinetic_energy_far_away_eV": 21.24, "degrees_from_the_normal": 9, "turned_by_degrees": 171, "cost_of_the_rest_of_its_way_when_taken_out_eV": 0.03}], "greatest_kinetic_energy_of_one_of_the_slab's_atoms_eV": {"O": {"in_the_trajectory": 5.21, "from_a_head-on_collision_of_two_free_atoms": 40.84}, "Hf": {"in_the_trajectory": 24.97, "from_a_head-on_collision_of_two_free_atoms": 29.89}, "H": {"in_the_trajectory": 0.41, "from_a_head-on_collision_of_two_free_atoms": 4.8}}, "where_the_energy_is_at_the_end_eV": {"the_motion_of_all_that_left": 21.24, "the_motion_of_all_that_stayed": 8.97, "potential_energy": 10.38, "taken_up_by_friction": 10.93, "lost_by_the_total's_error": -1.51}, "some_steps": {"columns": ["fs", "the projectile's depth, Å", "its kinetic energy, eV", "its nearest atom, Å", "the slab's kinetic energy, eV", "the potential energy, eV"], "rows": [[0.8, -2.68, 50.03, "H 3.61", 0.0, -0.03], [5.0, -2.03, 50.04, "H 3.11", 0.0, -0.04], [9.2, -1.38, 49.9, "H 2.66", 0.0, 0.11], [13.4, -0.73, 48.77, "O 2.28", 0.03, 1.2], [17.6, -0.1, 40.72, "Hf 1.82", 0.36, 8.82], [23.1, 0.41, 0.68, "Hf 1.38", 8.89, 40.7], [26.7, 0.27, 12.12, "Hf 1.67", 23.06, 14.7], [34.1, -0.42, 20.9, "O 2.69", 25.47, 3.82], [40.5, -1.06, 21.23, "H 2.91", 24.01, 4.96], [46.9, -1.7, 21.28, "H 3.11", 22.71, 6.23], [87.4, null, null, null, 11.7, 17.21], [451.8, null, null, null, 10.11, 9.95]]}}, "the_hardest_collision": {"about": "The step with the greatest force on the projectile, before anything had left. Its potential energy counts from the slab at rest and the projectile far away, and is a single point in each method on r²SCAN's structures.", "fs": 23.1, "depth_Å": 0.41, "nearest_atom": "Hf", "distance_Å": 1.38, "r²SCAN_force_eV_per_Å": 147.2, "the_projectile's_kinetic_energy_eV": 0.68, "potential_energy_eV": {"r²SCAN": 40.7, "r²SCAN+rVV10": 40.51, "PBEsol": 39.58, "RPBE": 41.57}, "the_methods'_spread": "1.99 eV, which is 4% of the impact's energy"}, "starting_structure": {"about": "36 atoms at and beneath the first contact, relaxed in r²SCAN. All places are in Cartesian Å, with x and y from the aim, and z from the host's top. The line of flight crosses x = y = 0 at z = -1.72.", "cell": [[11.87, 0.0, 0.0], [-4.945, 11.033, 0.0], [0.0, 0.0, 28.5]], "r²SCAN_gap_on_these_k-points_eV": 4.81, "atoms": ["H -2.58 -2.19 0.56", "H 3.68 1.49 0.56", "O 2.89 1.52 0.00", "O -3.38 -2.16 0.00", "H 2.11 -0.05 -0.25", "H -3.50 3.63 -0.25", "O 1.59 -0.80 -0.67", "O -4.02 2.88 -0.67", "O -1.18 1.84 -1.16", "O 4.42 -1.84 -1.16", "O -1.03 -1.93 -1.34", "Hf -0.09 -0.03 -1.72", "O 1.41 -3.40 -1.75", "O -4.20 0.28 -1.75", "O 2.07 3.96 -1.75", "Hf 0.05 3.39 -1.94", "Hf -3.11 -1.57 -1.94", "Hf 3.16 2.10 -1.94", "Hf -0.61 -3.97 -1.94", "O 1.16 1.58 -1.96", "Hf 2.64 -1.82 -2.25", "Hf -2.96 1.86 -2.25", "O 3.59 0.17 -2.67", "O -2.01 3.84 -2.67", "O -2.67 -3.51 -2.67", "O -1.90 0.02 -2.84", "O 0.90 -0.93 -3.20", "O 0.10 3.16 -3.91", "O 2.78 2.12 -4.30", "O -3.48 -1.56 -4.30", "O -2.66 1.97 -4.41", "O 2.94 -1.71 -4.41", "O -1.07 -1.81 -5.02", "Hf -2.19 -0.02 -5.05", "O -0.22 0.60 -5.20", "Hf 0.89 -1.22 -5.22"]}, "notes_on_the_results": {"doubts": ["The total energy rose by up to 1.51 eV (3% of the impact's energy)."]}, "run_times": ["r²SCAN relaxation in VASP (162 atoms): 3,700 s on 32 vCPUs (AMD EPYC).", "single points of a free atom or molecule in VASP, in several spin states (r²SCAN) (1 atoms): 32 s on 16 vCPUs (AMD EPYC).", "a leg of a r²SCAN trajectory in VASP, 5 runs (163 atoms): 2,229 to 7,763 s each on 32 vCPUs (AMD EPYC, Intel Xeon).", "single points in VASP (r²SCAN, r²SCAN+rVV10, PBEsol, RPBE), 2 runs (162 to 163 atoms): 617 to 646 s each on 32 vCPUs (AMD EPYC, Intel Xeon).", "single points of a free atom or molecule in VASP, in several spin states (r²SCAN, r²SCAN+rVV10, PBEsol, RPBE) (1 atoms): 54 s on 16 vCPUs (AMD EPYC).", "r²SCAN single point in VASP, with Bader's charges by critic2 (162 atoms): 445 s on 32 vCPUs (AMD EPYC)."]}